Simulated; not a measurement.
{"material": "P2₁2₁2₁ BaGeO₃(001) on I4₁/amd TiO₂(101)", "family": "junctions of semiconductors and insulators", "design": {"substrate": "TiO2 I4_1/amd", "film": "BaGeO3", "fit": 1}, "method": "One abrupt interface between two stoichiometric slabs in vacuum, at 0 K, with the film strained to the substrate. Indices are on the axes of each space group's standard setting. Each crystal was relaxed beforehand in r²SCAN+rVV10 in VASP. The learned potential PET-MAD ranked its faces and endings, and with D3 chose the arrangement, and but for magnetic metals and some other magnets set the film's thinning and inner displacements and each slab's far face, which DFT holds as they are. r²SCAN+rVV10 in our DFT code (PAW, 480 eV, dipole correction) relaxed up to 6 Å on each side of the interface, and the same atoms of each slab alone, for up to three pairs of endings. The values are those of the pair with the highest work of separation less the cost of its two cuts, which is the potential's less what the bare slabs gain in DFT. Band edges are those of the unstrained bulk crystals in HSE06, plus any spin–orbit shift from r²SCAN in VASP, lined up by the atoms' potentials in each slab's middle, and followed to the interface along any field there.", "check_against_measurements": {"summary": "The valence offsets were compared with published measurements on 103 pairs, whatever face was measured, and the conduction offsets on 40, many of them derived from measured gaps. They were 0.91 and 0.93 eV off (root mean square). Half of the valence offsets were within 0.38 eV, but 19 missed by over 1 eV, and the worst by 3.9 eV. Sorted afterwards, those with a face that is said to be made neutral by a partly filled plane, or with a warning of a field, did no better than predicting no change, and those with a gap of over 6 eV were about 1.2 eV off. The work and the dipole are unchecked. About a fifth of the library was added after this comparison: most of its magnets, ordered alloys and semimetals, every crystal of over 24 atoms, and those with Pr, Nd or a noble gas.", "properties": {"valence offset": {"bar": "missed, with a mean error in a change of 0.92 eV, against a bar of 0.35 and 1.76 for predicting no change", "least_change_taken_as_resolved": "0.95 eV"}, "conduction offset": {"bar": "missed, with a mean error in a change of 0.70 eV, against a bar of 0.35 and 1.42 for predicting no change", "least_change_taken_as_resolved": "0.95 eV"}}}, "known_limit": "Our DFT code often warns that a k-mesh, which is shifted off Γ, lacks the crystal's symmetry. For 107 bulk crystals with that warning, the HSE06 gaps were within 0.1 eV of VASP's. Its effect on the slabs is untested.", "warnings": ["Nothing tests how far the two crystals would react in time, or whether this interface could be grown. Other faces, endings or oxygen contents can give very different values."], "substrate": {"formula": "TiO2", "space_group": "I4_1/amd", "lattice_lengths_A": [3.785, 3.785, 9.516], "face": "(101)", "cells_in_the_ending": 1, "outer_planes_before_relaxing": "O, TiO at 0.8 Å, TiO at 1.5 Å, O at 2.3 Å", "on_the_relaxed_bare_face": "each element's outermost atom lies at a depth of 0.0 Å for O and 0.8 Å for Ti", "hse06_gap_eV": 3.59, "r2scan_rvv10_gap_without_spin_orbit_coupling_eV": 2.48, "spin_orbit_coupling_included": false, "bare_ionisation_energy_eV": 8.53, "bare_electron_affinity_eV": 4.94}, "film": {"formula": "BaGeO3", "space_group": "P2_12_12_1", "lattice_lengths_A": [4.594, 5.7, 12.793], "face": "(001)", "cells_in_the_ending": 1, "outer_planes_before_relaxing": "O, Ba at 0.5 Å, GeO at 1.2 Å, O at 1.6 Å", "on_the_relaxed_bare_face": "each element's outermost atom lies at a depth of 0.0 Å for O, 0.5 Å for Ba and 1.2 Å for Ge", "note": "The lattice lengths are the unstrained crystal's, and the bare levels the strained film's.", "hse06_gap_eV": 5.51, "r2scan_rvv10_gap_without_spin_orbit_coupling_eV": 4.32, "spin_orbit_coupling_included": true, "bare_ionisation_energy_eV": 6.64, "bare_electron_affinity_eV": 1.13}, "fit": "3 cells of BaGeO₃(001) on 4 of TiO₂(101), with [010] along [1-1-1], in 77.5 Å² and 234 atoms; the film is strained by +3.1% and −4.3% in the plane and +0.8% along its normal", "values": {"valence_offset_eV": 0.05, "conduction_offset_eV": 1.96, "work_of_separation_J_per_m2": 0.8, "shortest_distance_across_A": 1.93, "interface_dipole_eV": -1.84, "alignment": "between types I and II, as the two valence edges are nearly level"}, "standard_errors": {}, "definitions": {"valence_offset_eV": "The film's valence edge less the substrate's.", "conduction_offset_eV": "The film's conduction edge less the substrate's.", "work_of_separation_J_per_m2": "The energy to part the interface into two relaxed slabs, with the film still strained.", "shortest_distance_across_A": "The shortest distance between an atom of the substrate and one of the film.", "interface_dipole_eV": "How far joining raises the film's levels against the substrate's, from where a common vacuum level puts them."}, "search": ["the learned potential PET-MAD, with D3's dispersion, relaxed 32 placings, and has a work of separation of 0.83 J/m² for this one", "TiO₂ ends, before relaxing and in one cell of its face, in O, TiO at 0.8 Å, TiO at 1.5 Å, O at 2.3 Å", "BaGeO₃ ends, before relaxing and in one cell of its face, in O, Ba at 0.5 Å, GeO at 1.2 Å, O at 1.6 Å", "BaGeO₃ is chiral, and the search may have laid it in either hand"], "other_endings": [], "bonding": "shortest distance across 1.93 Å (O–Ti, the film's atom first); contacts within 1.17 times their covalent radii and 0.7 Å of both atoms' shortest: O–Ti 2.6 per nm² at 1.93–2.00 Å, Ba–O 7.7 per nm² at 2.67–2.99 Å, Ba–Ti 2.6 per nm² at 3.34–3.47 Å", "structure": {"cell_A": [[1.893, 5.121, 0.0], [-13.249, 5.121, 0.0], [0.0, 0.0, 51.84]], "symbols": "O Ti O O Ti O O Ti O O Ti O O Ti O O Ti O O Ti O O Ti O O Ti O O Ti O O Ti O O Ti O O Ti O O Ti O O Ti O O Ti O O Ti O O Ti O O Ti O O Ti O O Ti O O Ti O O Ti O O Ti O O Ti O O Ti O O Ti O O Ti O O Ti O O Ti O O Ti O O Ti O O Ti O O Ti O O Ti O O Ti O O Ti O O Ti O O Ti O O Ti O O Ti O O Ti O O Ti O O Ti O O Ti O O Ti O O Ti O O Ti O O Ba O Ge O O Ge O Ba O O Ba O Ge O O Ge O Ba O O Ba O Ge O O Ge O Ba O O Ba O Ge O O Ge O Ba O O Ba O Ge O O Ge O Ba O O Ba O Ge O O Ge O Ba O O Ba O Ge O O Ge O Ba O O Ba O Ge O O Ge O Ba O O Ba O Ge O O Ge O Ba O", "substrate_atoms": 144, "positions_from_the_learned_potential_A": [[-9.47, 6.07, 6.56], [-9.47, 7.68, 7.41], [-7.57, 8.18, 7.19], [-11.36, 4.52, 7.96], [-9.47, 4.89, 7.98], [-9.47, 6.75, 8.92], [-9.46, 4.5, 10.02], [-9.46, 6.26, 10.82], [-7.57, 6.66, 10.94], [-9.46, 8.14, 11.5], [-7.57, 8.51, 11.65], [-9.46, 5.23, 12.38], [-7.57, 8.17, 13.55], [-9.46, 4.9, 14.28], [-7.57, 5.26, 14.43], [-9.46, 6.74, 15.02], [-7.57, 7.11, 15.16], [-9.46, 3.83, 15.9], [-7.57, 6.77, 17.07], [-7.57, 8.62, 17.8], [-9.46, 8.99, 17.95], [-9.46, 5.34, 18.53], [-7.57, 5.71, 18.68], [-7.57, 7.55, 19.41], [-7.57, 5.38, 20.58], [-7.57, 7.22, 21.32], [-9.46, 7.6, 21.46], [-9.46, 3.94, 22.07], [-9.44, 9.43, 22.22], [-7.57, 6.12, 22.96], [-9.45, 9.07, 24.12], [-7.57, 5.69, 24.91], [-9.41, 6.23, 25.06], [-7.59, 7.69, 25.9], [-9.52, 8.15, 25.87], [-11.27, 4.82, 26.41], [-5.68, 6.07, 6.56], [-5.68, 7.68, 7.41], [-5.68, 3.06, 7.19], [-7.57, 4.52, 7.96], [-5.69, 4.89, 7.98], [-5.68, 6.75, 8.92], [-5.68, 4.5, 10.02], [-5.67, 6.26, 10.82], [-3.79, 6.66, 10.94], [-7.57, 3.02, 11.5], [-5.68, 3.39, 11.65], [-5.68, 5.23, 12.38], [-5.68, 3.05, 13.55], [-5.68, 4.9, 14.28], [-3.79, 5.26, 14.43], [-5.68, 6.74, 15.02], [-3.79, 7.11, 15.16], [-5.68, 3.83, 15.9], [-3.79, 6.77, 17.07], [-5.68, 3.5, 17.8], [-7.57, 3.86, 17.95], [-5.68, 5.34, 18.53], [-3.79, 5.71, 18.68], [-5.68, 2.43, 19.41], [-3.79, 5.38, 20.58], [-3.79, 7.22, 21.32], [-5.68, 7.58, 21.47], [-5.67, 3.93, 22.04], [-7.57, 4.31, 22.25], [-3.81, 6.09, 22.95], [-7.56, 3.91, 24.15], [-3.81, 5.75, 24.97], [-5.69, 6.18, 25.02], [-5.59, 2.39, 25.83], [-5.74, 7.97, 25.95], [-7.56, 4.64, 26.47], [-0.0, 0.95, 6.56], [-0.0, 2.56, 7.41], [-11.36, 8.18, 7.19], [-0.0, 4.52, 7.96], [-11.36, 10.01, 7.98], [-0.0, 1.63, 8.92], [-11.36, 9.62, 10.02], [0.0, 1.14, 10.82], [-11.36, 6.66, 10.94], [-0.0, 3.02, 11.5], [-11.36, 8.51, 11.65], [-0.0, 0.11, 12.38], [-11.36, 8.17, 13.55], [-11.36, 10.02, 14.28], [-11.36, 5.26, 14.43], [-0.0, 1.62, 15.02], [-11.36, 7.11, 15.16], [-11.36, 8.95, 15.9], [-11.36, 6.77, 17.07], [-11.36, 8.62, 17.8], [0.0, 3.86, 17.95], [-0.0, 0.22, 18.53], [-11.36, 5.71, 18.68], [-11.36, 7.55, 19.41], [-11.36, 5.38, 20.58], [-11.36, 7.22, 21.32], [0.01, 2.46, 21.42], [-11.36, 9.06, 22.06], [0.02, 4.31, 22.07], [-11.34, 6.14, 22.91], [-0.16, 3.9, 23.94], [-11.27, 5.79, 24.85], [0.0, 0.99, 25.0], [-11.39, 7.68, 25.53], [0.01, 2.94, 25.39], [0.11, 4.52, 26.32], [-1.9, 6.07, 6.56], [-3.79, 2.56, 7.41], [-1.89, 3.06, 7.19], [-3.79, 4.52, 7.96], [-1.9, 4.89, 7.98], [-3.79, 1.63, 8.92], [-1.89, 4.5, 10.02], [-1.89, 6.26, 10.82], [-1.89, 1.54, 10.94], [-3.79, 3.02, 11.5], [-1.89, 3.39, 11.65], [-1.89, 5.23, 12.38], [-1.89, 3.05, 13.55], [-1.89, 4.9, 14.28], [0.0, 5.26, 14.43], [-3.79, 1.62, 15.02], [-1.89, 1.99, 15.16], [-1.89, 3.83, 15.9], [-1.89, 1.65, 17.07], [-1.89, 3.5, 17.8], [-3.79, 3.86, 17.95], [-1.89, 5.34, 18.53], [0.0, 5.71, 18.68], [-1.89, 2.43, 19.41], [0.0, 5.38, 20.58], [-1.89, 2.1, 21.32], [-3.79, 2.43, 21.46], [-1.9, 3.94, 21.95], [-3.79, 4.34, 22.12], [-1.83, 1.0, 22.92], [-3.72, 3.86, 24.0], [0.01, 5.73, 24.87], [-1.87, 6.09, 24.91], [-1.87, 2.4, 25.79], [-3.73, 2.88, 25.46], [-3.83, 4.5, 26.38], [-8.54, 6.56, 45.28], [-6.92, 4.35, 44.84], [-9.43, 4.11, 44.22], [-8.41, 7.76, 44.09], [-5.69, 6.7, 43.76], [-8.07, 7.12, 42.42], [-6.43, 6.39, 42.15], [-6.74, 4.69, 42.09], [-9.39, 4.57, 41.33], [-5.74, 7.22, 40.82], [-8.87, 5.52, 38.93], [-6.03, 6.17, 38.44], [-7.92, 8.05, 37.76], [-8.94, 4.41, 37.62], [-7.25, 3.83, 37.29], [-9.29, 5.13, 36.0], [-6.51, 4.13, 35.67], [-6.22, 5.82, 35.54], [-7.99, 7.67, 34.86], [-7.17, 3.24, 34.36], [-8.42, 6.78, 32.42], [-6.92, 4.42, 32.01], [-9.46, 4.25, 31.25], [-8.36, 7.87, 31.09], [-5.61, 6.93, 30.75], [-7.95, 7.21, 29.47], [-6.36, 6.46, 29.18], [-6.7, 4.79, 29.27], [-9.39, 4.75, 28.41], [-5.66, 7.32, 27.82], [-4.12, 4.85, 45.28], [-2.5, 2.65, 44.84], [-5.02, 2.41, 44.22], [-4.0, 6.06, 44.09], [-1.27, 4.99, 43.76], [-3.65, 5.41, 42.42], [-2.01, 4.68, 42.15], [-2.32, 2.99, 42.09], [-4.98, 2.86, 41.33], [-1.32, 5.51, 40.82], [-4.46, 3.81, 38.93], [-1.61, 4.46, 38.44], [-3.5, 6.34, 37.76], [-4.53, 2.7, 37.62], [-2.83, 2.12, 37.29], [-4.88, 3.42, 36.0], [-2.1, 2.43, 35.67], [-1.81, 4.12, 35.54], [-3.57, 5.96, 34.86], [-2.75, 1.54, 34.36], [-4.19, 5.1, 32.51], [-2.43, 2.64, 31.96], [-4.93, 2.48, 31.35], [-4.01, 6.2, 31.21], [-1.22, 4.96, 30.85], [-3.72, 5.4, 29.63], [-2.04, 4.83, 29.22], [-2.25, 3.14, 29.08], [-4.93, 3.03, 28.59], [-1.45, 5.97, 28.14], [0.29, 3.14, 45.28], [-11.34, 6.06, 44.84], [-0.6, 0.7, 44.22], [0.42, 4.35, 44.09], [-10.1, 8.41, 43.76], [0.77, 3.7, 42.42], [-10.85, 8.1, 42.15], [-11.15, 6.4, 42.09], [-0.56, 1.15, 41.33], [-10.15, 8.93, 40.82], [-0.04, 2.11, 38.93], [-10.45, 7.88, 38.44], [0.92, 4.63, 37.76], [-0.11, 0.99, 37.62], [-11.67, 5.54, 37.29], [-0.46, 1.72, 36.0], [-10.93, 5.84, 35.67], [-10.64, 7.53, 35.54], [0.85, 4.25, 34.86], [-11.59, 4.95, 34.36], [0.49, 3.32, 32.37], [-11.35, 6.05, 32.01], [-0.59, 0.8, 31.19], [0.49, 4.41, 31.05], [-10.07, 8.31, 30.68], [0.91, 3.75, 29.36], [-10.89, 7.82, 29.17], [-11.43, 6.19, 29.31], [-0.77, 1.2, 28.3], [-9.9, 7.88, 27.73]], "relaxed_positions_A": [[-9.47, 6.07, 6.56], [-9.47, 7.68, 7.41], [-7.57, 8.18, 7.19], [-11.36, 4.52, 7.96], [-9.47, 4.89, 7.98], [-9.47, 6.75, 8.92], [-9.46, 4.5, 10.02], [-9.46, 6.26, 10.82], [-7.57, 6.66, 10.94], [-9.46, 8.14, 11.5], [-7.57, 8.51, 11.65], [-9.46, 5.23, 12.38], [-7.57, 8.17, 13.55], [-9.46, 4.9, 14.28], [-7.57, 5.26, 14.43], [-9.46, 6.74, 15.02], [-7.57, 7.11, 15.16], [-9.46, 3.83, 15.9], [-7.57, 6.77, 17.07], [-7.57, 8.62, 17.8], [-9.46, 8.99, 17.95], [-9.46, 5.34, 18.53], [-7.57, 5.71, 18.68], [-7.57, 7.55, 19.41], [-7.57, 5.38, 20.58], [-7.57, 7.22, 21.32], [-9.46, 7.6, 21.46], [-9.46, 3.94, 22.07], [-9.45, 9.43, 22.23], [-7.57, 6.12, 22.96], [-9.46, 9.07, 24.12], [-7.57, 5.72, 24.91], [-9.41, 6.23, 25.06], [-7.59, 7.69, 25.89], [-9.51, 8.16, 25.86], [-11.26, 4.83, 26.41], [-5.68, 6.07, 6.56], [-5.68, 7.68, 7.41], [-5.68, 3.06, 7.19], [-7.57, 4.52, 7.96], [-5.69, 4.89, 7.98], [-5.68, 6.75, 8.92], [-5.68, 4.5, 10.02], [-5.67, 6.26, 10.82], [-3.79, 6.66, 10.94], [-7.57, 3.02, 11.5], [-5.68, 3.39, 11.65], [-5.68, 5.23, 12.38], [-5.68, 3.05, 13.55], [-5.68, 4.9, 14.28], [-3.79, 5.26, 14.43], [-5.68, 6.74, 15.02], [-3.79, 7.11, 15.16], [-5.68, 3.83, 15.9], [-3.79, 6.77, 17.07], [-5.68, 3.5, 17.8], [-7.57, 3.86, 17.95], [-5.68, 5.34, 18.53], [-3.79, 5.71, 18.68], [-5.68, 2.43, 19.41], [-3.79, 5.38, 20.58], [-3.79, 7.22, 21.32], [-5.68, 7.58, 21.47], [-5.67, 3.93, 22.05], [-7.57, 4.32, 22.25], [-3.81, 6.09, 22.96], [-7.56, 3.92, 24.16], [-3.81, 5.75, 24.97], [-5.68, 6.19, 25.02], [-5.6, 2.4, 25.83], [-5.74, 8.0, 25.93], [-7.56, 4.65, 26.47], [-0.0, 0.95, 6.56], [-0.0, 2.56, 7.41], [-11.36, 8.18, 7.19], [-0.0, 4.52, 7.96], [-11.36, 10.01, 7.98], [-0.0, 1.63, 8.92], [-11.36, 9.62, 10.02], [0.0, 1.14, 10.82], [-11.36, 6.66, 10.94], [0.0, 3.02, 11.5], [-11.36, 8.51, 11.65], [0.0, 0.11, 12.38], [-11.36, 8.17, 13.55], [-11.36, 10.02, 14.28], [-11.36, 5.26, 14.43], [0.0, 1.62, 15.02], [-11.36, 7.11, 15.16], [-11.36, 8.95, 15.9], [-11.36, 6.77, 17.07], [-11.36, 8.62, 17.8], [0.0, 3.86, 17.95], [0.0, 0.22, 18.53], [-11.36, 5.71, 18.68], [-11.36, 7.55, 19.41], [-11.36, 5.38, 20.58], [-11.36, 7.22, 21.32], [0.01, 2.46, 21.43], [-11.36, 9.06, 22.06], [0.02, 4.32, 22.08], [-11.34, 6.15, 22.92], [-0.16, 3.91, 23.95], [-11.28, 5.81, 24.86], [-0.0, 1.0, 25.02], [-11.4, 7.68, 25.54], [0.01, 2.96, 25.42], [0.11, 4.53, 26.33], [-1.9, 6.07, 6.56], [-3.79, 2.56, 7.41], [-1.89, 3.06, 7.19], [-3.79, 4.52, 7.96], [-1.9, 4.89, 7.98], [-3.79, 1.63, 8.92], [-1.89, 4.5, 10.02], [-1.89, 6.26, 10.82], [-1.89, 1.54, 10.94], [-3.79, 3.02, 11.5], [-1.89, 3.39, 11.65], [-1.89, 5.23, 12.38], [-1.89, 3.05, 13.55], [-1.89, 4.9, 14.28], [0.0, 5.26, 14.43], [-3.79, 1.62, 15.02], [-1.89, 1.99, 15.16], [-1.89, 3.83, 15.9], [-1.89, 1.65, 17.07], [-1.89, 3.5, 17.8], [-3.79, 3.86, 17.95], [-1.89, 5.34, 18.53], [0.0, 5.71, 18.68], [-1.89, 2.43, 19.41], [0.0, 5.38, 20.58], [-1.89, 2.1, 21.32], [-3.79, 2.43, 21.46], [-1.9, 3.94, 21.95], [-3.79, 4.34, 22.12], [-1.83, 1.01, 22.93], [-3.72, 3.86, 24.02], [0.01, 5.73, 24.86], [-1.88, 6.1, 24.92], [-1.87, 2.4, 25.8], [-3.73, 2.89, 25.48], [-3.83, 4.51, 26.4], [-8.53, 6.55, 45.27], [-6.91, 4.34, 44.83], [-9.42, 4.1, 44.21], [-8.4, 7.75, 44.08], [-5.68, 6.69, 43.75], [-8.06, 7.1, 42.41], [-6.42, 6.38, 42.14], [-6.73, 4.68, 42.09], [-9.38, 4.56, 41.32], [-5.73, 7.21, 40.81], [-8.86, 5.51, 38.92], [-6.02, 6.16, 38.43], [-7.91, 8.04, 37.75], [-8.93, 4.39, 37.62], [-7.24, 3.82, 37.29], [-9.28, 5.12, 35.99], [-6.5, 4.12, 35.66], [-6.21, 5.81, 35.53], [-7.98, 7.65, 34.85], [-7.16, 3.23, 34.35], [-8.41, 6.78, 32.41], [-6.92, 4.43, 32.0], [-9.46, 4.26, 31.25], [-8.36, 7.87, 31.09], [-5.61, 6.94, 30.74], [-7.95, 7.22, 29.47], [-6.35, 6.47, 29.17], [-6.7, 4.8, 29.27], [-9.4, 4.75, 28.41], [-5.66, 7.33, 27.81], [-4.11, 4.84, 45.27], [-2.49, 2.63, 44.83], [-5.01, 2.4, 44.21], [-3.99, 6.04, 44.08], [-1.26, 4.98, 43.75], [-3.64, 5.4, 42.41], [-2.0, 4.67, 42.14], [-2.31, 2.97, 42.09], [-4.97, 2.85, 41.32], [-1.31, 5.5, 40.81], [-4.45, 3.8, 38.92], [-1.6, 4.45, 38.43], [-3.49, 6.33, 37.75], [-4.52, 2.69, 37.62], [-2.82, 2.11, 37.29], [-4.87, 3.41, 35.99], [-2.09, 2.42, 35.66], [-1.8, 4.11, 35.53], [-3.56, 5.95, 34.85], [-2.74, 1.52, 34.35], [-4.2, 5.1, 32.5], [-2.43, 2.65, 31.95], [-4.93, 2.49, 31.36], [-4.02, 6.2, 31.21], [-1.22, 4.97, 30.84], [-3.72, 5.4, 29.64], [-2.04, 4.83, 29.21], [-2.25, 3.14, 29.09], [-4.94, 3.03, 28.59], [-1.45, 5.99, 28.13], [0.3, 3.13, 45.27], [-11.33, 6.05, 44.83], [-0.59, 0.69, 44.21], [0.43, 4.34, 44.08], [-10.09, 8.4, 43.75], [0.78, 3.69, 42.41], [-10.84, 8.09, 42.14], [-11.14, 6.39, 42.09], [-0.55, 1.14, 41.32], [-10.14, 8.91, 40.81], [-0.03, 2.1, 38.92], [-10.44, 7.87, 38.43], [0.92, 4.62, 37.75], [-0.1, 0.98, 37.62], [-11.66, 5.53, 37.29], [-0.45, 1.7, 35.99], [-10.92, 5.83, 35.66], [-10.63, 7.52, 35.53], [0.86, 4.24, 34.85], [-11.58, 4.94, 34.35], [0.49, 3.32, 32.37], [-11.35, 6.07, 32.0], [-0.59, 0.8, 31.19], [0.49, 4.42, 31.05], [-10.07, 8.32, 30.68], [0.91, 3.76, 29.37], [-10.89, 7.82, 29.17], [-11.42, 6.2, 29.31], [-0.77, 1.19, 28.3], [-9.9, 7.89, 27.73]], "largest_force_eV_per_A": 0.065}, "run_times": ["structure search with the learned potential PET-MAD and D3 (234 atoms): 544 s on 16 vCPUs (AMD EPYC).", "r²SCAN+rVV10 potentials and edges of a bulk crystal in our DFT code, 2 runs (6 to 20 atoms): 7 to 19 s each on 16 vCPUs (AMD EPYC, Intel Xeon).", "HSE06 band edges of a bulk crystal in our DFT code (6 atoms): 8 s on 16 vCPUs (AMD EPYC).", "HSE06 band edges of a bulk crystal in our DFT code (20 atoms): 12 s on 60 vCPUs (AMD EPYC).", "r²SCAN+rVV10 relaxation of a slab in our DFT code, 3 runs (90 to 234 atoms): 122 to 750 s each on 16 vCPUs (AMD EPYC).", "r²SCAN+rVV10 single point of a slab in our DFT code, 3 runs (90 to 234 atoms): 57 to 256 s each on 16 vCPUs (AMD EPYC)."]}